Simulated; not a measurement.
{"formula": "Sc7Te", "space_group": "Cmcm", "property": "altermagnetism and spin splitting", "method": {"name": "r²SCAN", "program": "dft", "known_error": "Its classing of a given order agreed with a second analysis for all 137 antiferromagnets in our tests, so it is as sure as the calculated order and structure."}, "notes": ["The values leave out spin–orbit coupling."], "caution": "The crystal's structure or ground state is in some doubt; see the notes after the results.", "structure": {"cell": {"a": 3.613, "b": 11.558, "c": 18.695}, "sites": [["Sc", "4c", 0, 0.0636, 0.25], ["Sc", "8f", 0, 0.1436, 0.0137], ["Sc", "8f", 0, 0.2539, 0.6447], ["Sc", "8f", 0, 0.4812, 0.1076], ["Te", "4c", 0, 0.3526, 0.25]], "relaxed_in": "r²SCAN", "starting_structure": "a guess, made by putting other elements into another crystal's structure, and relaxing or resizing it with learned potentials"}, "values": {"is_altermagnet": false, "largest_spin_moment_within_a_sphere_μB": 0.23}, "ground_state": {"method": "r²SCAN", "program": "dft", "energy_above_hull_meV_per_atom": 22, "magnetic_order": "antiferromagnetic", "kind_of_order_is_decided_in_this_method": false}, "notes_on_the_results": {"notes": ["In the calculated order, spins are parallel out to 3.61 Å, and opposed in all of the Sc4–Sc4 pairs at 4.05 Å and in none at 5.32 Å. An element's sites are numbered as they come in the structure. The real crystal's pattern can be another.", "It isn't an altermagnet, since a translation takes one spin's atoms to the other's, which makes the two spins' bands the same at every k-point. None of the orders that were searched is one.", "The remaining notes are on the crystal's structure and ground state.", "The magnetic order is undecided, since the lowest states are too close to rank with confidence. DFT often gives a metal weak moments that the real one lacks, so this one's may not be real."]}}